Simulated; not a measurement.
{"property": "how strain changes a point defect's energies", "host": "α-quartz", "formula": "SiO2", "defect": "As on a site of Si paired with S on a site of O", "symbol": "As_Si–S_O", "method": "Plane-wave PAW DFT, in a supercell of 144 sites with one k-point away from Γ, Gaussian smearing of 0.01 eV and no symmetry, at 0 K and without vibrations, dispersion or spin–orbit coupling. Each charge starts from its own lowest site, structure and spin, which a search of many sites, rebonded shapes and random moves had found in r²SCAN and HSE06, without strain and with an older build. HSE06 relaxed the atoms to 0.005 eV/Å without strain, and to 0.01 at each strain of the series. DD-r²SCAN and r²SCAN each moved the atoms again, without strain. Each method has its own lattice and elastic constants, and its cutoff's middle is 510 eV in HSE06, 570 eV in DD-r²SCAN and 570 eV in r²SCAN. DD-r²SCAN is a dielectric-dependent global hybrid on r²SCAN, whose 41.7% of exact exchange is the inverse of r²SCAN's optical permittivity. G₀W₀ gives only the slope of the host's gap, on r²SCAN's orbitals and lattice and among 4×4×2 k-points, and warned that its gap or screening isn't converged. Each relaxed cell was searched for lower electronic states, with an open shell's net spin held. A strained one starts from the unstrained structure and magnetic order, so another form may come lower under strain. Dipoles come from the stress less the perfect supercell's, averaged over the defect's own symmetry. Charged formation energies have Kumagai and Oba's correction, with r²SCAN's static permittivity and its slope in the strain. Their dipoles take the band edge's own slope, in place of the program's estimated offset.", "known_error": "Against measurements, and as a share of their mean size, HSE06 missed the volumes of 12 dopants in Si, Ge, GaAs and diamond by 20% on average, the pressure shifts of 16 levels in Si, Ge, GaAs and InP by 19%, and the traceless dipoles of 6 defects in Si and diamond by 26%, with every clear sign right. Most of those levels' shifts are largely the band's own. No other host was checked, and so no oxide or nitride.", "definitions": "Strain and stress are positive in tension. The conventional cell's a lies along x and its b in the plane of x and y, and tensors are listed as xx, yy, zz, yz, xz and xy. The elastic dipole is minus the formation energy's slope in the strain, with the atoms' chemical potentials fixed. The relaxation volume is that energy's slope in the pressure, where 1 Å³ is 6.24 meV/GPa. It's the crystal's change of volume at a fixed number of sites. An atom's listed neighbours are only its nearest, and may leave out bonds that are over about a tenth longer. A charged defect's values depend on where its electrons go, and have the Fermi level tied to the valence band's top unless they name the conduction band. Where a strain splits either edge, dipoles and slopes take its mean, while the series takes the highest valence state and the lowest conduction one. Under biaxial strain the crystal is a film on the named plane with a free face, and under uniaxial stress a bar along the named direction with free sides, both by linear elasticity. Slopes are for the printed orientation under each equivalent plane or direction. The series takes at each sign the one that lowers the energy most, as if the defect could turn. Each charge is oriented and turned by itself, so the difference of two charges' printed slopes needn't be a level's. The values hold only for the printed form and its copies under the host's symmetry. Any form on an unlike site or along an unlike bond wasn't strained, though it can lie close in energy and have slopes of the other sign.", "notes": ["In this host relaxation volumes, and the slopes that follow from them, can depend on the supercell's size. In r²SCAN a larger supercell changed 5 of 14 tested states' relaxation volumes in this host by 12 to 26%.", "A charged state's volume from the pressure series' energies is rough in this host. A level that involves a strongly relaxed state can depend on the cell. ", "All the methods share a supercell and k-point that needn't have the host's symmetry. Where an unpaired electron has nearly equal orbitals to choose from, that can pick one or turn the dipole."], "host_crystal": {"space_group": "P3_221", "a_b_c_Å": {"HSE06": [4.982, 4.982, 5.467], "DD-r²SCAN": [4.904, 4.904, 5.392], "r²SCAN": [4.919, 4.919, 5.416]}, "volume_per_atom_Å3": {"HSE06": 13.06, "DD-r²SCAN": 12.48, "r²SCAN": 12.61}, "bulk_modulus_GPa": {"HSE06": 32, "DD-r²SCAN": 36, "r²SCAN": 38}, "elastic_constants_in_HSE06_GPa": {"C11": 87, "C12": -3, "C13": 7, "C14": 20, "C24": -20, "C33": 94, "C44": 55, "C56": 20, "C66": 45}, "band_gap_eV": {"HSE06": 7.7, "DD-r²SCAN": 10.63, "r²SCAN": 6.61}, "gap_under_pressure_meV_per_GPa": {"HSE06": 105.0, "DD-r²SCAN": 129.0, "r²SCAN": 93.1, "G₀W₀": 77.2}, "dipole_to_add_per_unit_charge_for_the_conduction_band_in_HSE06_eV": [3.5, 3.5, 3.0, 0.0, 0.0, 0.0]}, "states": [{"charge": 1, "net_spin_μB": 0, "structure_in_HSE06": {"point_group_within_0.1_Å": "1", "in_words": "One As has 3 O at 1.68 to 1.69 Å and 1 S at 2.10 Å, and lies 0.15 Å from a site of Si, which in the perfect crystal has 4 neighbours at a mean 1.61 Å. One S has 1 As at 2.10 Å and 1 Si at 2.15 Å, and lies 0.71 Å from a site of O, which in the perfect crystal has 2 neighbours at a mean 1.61 Å. The host's other largest moves are O by 0.45 Å, O by 0.43 Å and O by 0.32 Å.", "nearest_atoms_Å": ["As 0.53 0.61 -0.70", "S -0.59 -0.56 0.64", "O -0.08 2.08 -1.22", "O 2.04 0.96 -0.04", "O 0.74 -0.34 -2.08", "Si -2.37 0.47 1.27", "O -2.99 -0.83 1.93", "O -4.62 -0.72 3.94"]}, "Bader_charges_and_volumes_in_HSE06": "As +2.58 e and 9.0 Å³; S -0.79 e and 26.6 Å³; the perfect host's O -1.68 e and 18.2 Å³; the perfect host's Si +3.35 e and 2.7 Å³", "elastic_dipole_eV": {"HSE06": [5.5, -0.5, 2.7, 1.7, -3.3, -0.1], "DD-r²SCAN": [6.2, 0.3, 3.9, 1.5, -3.4, -0.1], "r²SCAN": [6.3, 0.7, 4.5, 1.1, -3.2, -0.1]}, "relaxation_volume_Å3": {"HSE06": 12.8, "DD-r²SCAN": 15.2, "r²SCAN": 15.8}, "relaxation_volume_with_the_Fermi_level_at_the_conduction_band_Å3": {"HSE06": 29.6, "DD-r²SCAN": 35.8, "r²SCAN": 30.7}, "slopes_of_the_formation_energy": {"meV_per_%_of_biaxial_strain": {"(0 0 1)": {"HSE06": -46, "DD-r²SCAN": -58, "r²SCAN": -59}}, "meV_per_%_of_strain_under_uniaxial_stress": {"[1 0 0]": {"HSE06": -47, "DD-r²SCAN": -52, "r²SCAN": -53}, "[1 1 0]": {"HSE06": -20, "DD-r²SCAN": -22, "r²SCAN": -20}, "[0 1 0]": {"HSE06": 1, "DD-r²SCAN": 0, "r²SCAN": -1}}}}, {"charge": 0, "net_spin_μB": 1, "structure_in_HSE06": {"point_group_within_0.04_Å": "1", "in_words": "One S lies between the sites, with 1 Si at 2.08 Å and 1 As at 2.38 Å. One As has 3 O at 1.74 to 1.78 Å and 1 S at 2.38 Å, and lies 0.20 Å from a site of Si, which in the perfect crystal has 4 neighbours at a mean 1.61 Å. One O lies between the sites, with 2 Si at 1.60 Å. A site of O, which in the perfect crystal has 2 neighbours at a mean 1.61 Å, is empty, with 1 As at 1.62 Å and 1 Si at 1.96 Å from its middle. A site of O, which in the perfect crystal has 2 neighbours at a mean 1.61 Å, is empty, with 1 Si at 1.51 Å and 1 Si at 1.93 Å from its middle. The host's other largest moves are O by 0.63 Å, O by 0.55 Å, O by 0.38 Å and O by 0.35 Å. The largest moments, in μB, are 0.43 on S, 0.27 on As and 0.16 on O.", "nearest_atoms_Å": ["O 0.64 -1.93 -1.07", "S -0.73 0.31 0.09", "As 0.05 1.95 1.64", "Si 1.10 -0.59 -0.32", "Si -0.04 -2.88 -2.15", "O -1.11 1.54 2.88", "O -0.63 3.43 1.03", "O 1.32 2.63 2.70", "O 1.15 -3.28 -3.16", "O 2.68 2.79 4.85", "O 2.68 -3.35 -5.19"]}, "Bader_charges_and_volumes_in_HSE06": "S -0.94 e and 27.9 Å³; As +2.10 e and 13.3 Å³; O -1.68 e and 17.0 Å³", "elastic_dipole_eV": {"HSE06": [5.5, 5.9, 8.1, 1.5, 0.4, -0.5], "DD-r²SCAN": [6.6, 5.8, 9.1, 2.7, 1.4, -0.2], "r²SCAN": [6.8, 5.6, 8.7, 3.4, 1.7, -0.7]}, "relaxation_volume_Å3": {"HSE06": 32.0, "DD-r²SCAN": 31.3, "r²SCAN": 28.9}, "slopes_of_the_formation_energy": {"meV_per_%_of_biaxial_strain": {"(0 0 1)": {"HSE06": -102, "DD-r²SCAN": -110, "r²SCAN": -103}}, "meV_per_%_of_strain_under_uniaxial_stress": {"[1 0 0]": {"HSE06": -41, "DD-r²SCAN": -40, "r²SCAN": -38}, "[1 1 0]": {"HSE06": -48, "DD-r²SCAN": -43, "r²SCAN": -33}, "[0 1 0]": {"HSE06": -58, "DD-r²SCAN": -57, "r²SCAN": -58}}}}, {"charge": -1, "net_spin_μB": 0, "structure_in_HSE06": {"point_group_within_0.1_Å": "1", "in_words": "One As has 3 O at 1.81 to 1.98 Å and 1 S at 2.27 Å, and lies 0.66 Å from a site of Si, which in the perfect crystal has 4 neighbours at a mean 1.61 Å. One S has 1 Si at 2.08 Å and 1 As at 2.27 Å, and lies 0.60 Å from a site of O, which in the perfect crystal has 2 neighbours at a mean 1.61 Å. One O lies between the sites, with 1 Si at 1.57 Å and 1 As at 1.93 Å. A site of O, which in the perfect crystal has 2 neighbours at a mean 1.61 Å, is empty, with 1 As at 1.30 Å and 1 Si at 1.93 Å from its middle. A site of O, which in the perfect crystal has 2 neighbours at a mean 1.61 Å, is empty, with 1 As at 1.44 Å and 1 Si at 1.85 Å from its middle. In all, the count of empty sites is 2, and that of guests and atoms off their own sites 4. The host's other largest moves are O by 0.68 Å, O by 0.54 Å, O by 0.44 Å and O by 0.39 Å.", "nearest_atoms_Å": ["O -1.66 0.79 -0.86", "As 0.08 0.18 -0.32", "S -0.89 -1.06 1.32", "O 1.75 -0.65 0.32", "Si -2.04 1.79 -2.01", "Si 2.46 -0.75 1.72", "O -0.05 -1.18 -1.51", "Si -2.82 -0.47 1.82", "O 4.06 -0.85 1.36", "O -2.91 0.99 -3.12", "O -2.92 3.03 -1.41"]}, "Bader_charges_and_volumes_in_HSE06": "As +1.73 e and 16.8 Å³; S -1.12 e and 28.4 Å³; O -1.54 e and 16.9 Å³", "elastic_dipole_eV": {"HSE06": [11.3, 2.6, 4.9, 1.5, -1.1, -3.2], "DD-r²SCAN": [12.3, 4.1, 5.9, 1.1, -0.9, -2.6], "r²SCAN": [12.5, 5.3, 6.3, 0.3, -0.7, -2.1]}, "relaxation_volume_Å3": {"HSE06": 31.9, "DD-r²SCAN": 33.6, "r²SCAN": 34.2}, "relaxation_volume_with_the_Fermi_level_at_the_conduction_band_Å3": {"HSE06": 15.0, "DD-r²SCAN": 12.9, "r²SCAN": 19.3}, "slopes_of_the_formation_energy": {"meV_per_%_of_biaxial_strain": {"(0 0 1)": {"HSE06": -132, "DD-r²SCAN": -154, "r²SCAN": -163}}, "meV_per_%_of_strain_under_uniaxial_stress": {"[1 0 0]": {"HSE06": -103, "DD-r²SCAN": -109, "r²SCAN": -109}, "[1 1 0]": {"HSE06": -18, "DD-r²SCAN": -22, "r²SCAN": -28}, "[0 1 0]": {"HSE06": -68, "DD-r²SCAN": -67, "r²SCAN": -67}}}}], "levels": [{"transition": "(+1/0)", "above_the_valence_band_eV": {"HSE06": 4.19, "DD-r²SCAN": 6.08, "r²SCAN": 3.31}, "growth_of_its_distance_from_the_valence_band_meV_per_GPa": {"HSE06": 120, "DD-r²SCAN": 101, "r²SCAN": 82}, "growth_of_its_distance_from_the_conduction_band_meV_per_GPa": {"HSE06": -15, "DD-r²SCAN": 28, "r²SCAN": 11}}, {"transition": "(0/-1)", "above_the_valence_band_eV": {"HSE06": 4.28, "DD-r²SCAN": 6.17, "r²SCAN": 3.39}, "growth_of_its_distance_from_the_valence_band_meV_per_GPa": {"HSE06": -1, "DD-r²SCAN": 14, "r²SCAN": 33}, "growth_of_its_distance_from_the_conduction_band_meV_per_GPa": {"HSE06": 106, "DD-r²SCAN": 115, "r²SCAN": 60}}], "agreement_of_the_methods": "Each of the defect's volumes and slopes has 3 methods. Of the 20 that aren't close to zero, they differ on the sign of 2 (the shift of (+1/0) from the conduction band and the shift of (0/-1) from the valence band), and their range is a median 18% of the largest size. They differ on the order of the charges' volumes.", "series_in_HSE06": {"hydrostatic_pressure": {"volume_change_%": [-1.5, 0.0, 1.5], "pressure_GPa": [0.52, 0.0, -0.45], "band_gap_eV": [7.754, 7.702, 7.649], "charge_+1": {"change_in_formation_energy_meV": [43, 0, -34], "the_same_at_the_conduction_band_meV": [95, 0, -88], "mean_distance_from_As_to_its_3_nearest_O_Å": [1.681, 1.681, 1.682], "mean_distance_from_S_to_its_1_nearest_As_Å": [2.097, 2.101, 2.104]}, "charge_0": {"change_in_formation_energy_meV": [96, 0, -92], "mean_distance_from_S_to_its_1_nearest_Si_Å": [2.077, 2.08, 2.083], "mean_distance_from_As_to_its_3_nearest_O_Å": [1.758, 1.758, 1.758]}, "charge_-1": {"change_in_formation_energy_meV": [99, 0, -92], "mean_distance_from_As_to_its_3_nearest_O_Å": [1.902, 1.904, 1.905], "mean_distance_from_S_to_its_1_nearest_Si_Å": [2.078, 2.08, 2.082]}, "(+1/0)_above_the_valence_band_eV": [4.243, 4.19, 4.132], "(0/-1)_above_the_valence_band_eV": [4.28, 4.278, 4.278]}, "biaxial_strain_on_(0 0 1)": {"strain_%": [-2.0, -1.0, 0.0, 1.0, 2.0], "stress_GPa": [-1.82, -0.88, 0.0, 0.78, 1.53], "volume_change_per_unit_strain": 1.85, "band_gap_eV": [7.834, 7.768, 7.702, 7.633, 7.55], "rise_of_the_valence_top_beyond_its_mean_slope_meV": [-1, -1, 0, 4, 21], "charge_+1": {"change_in_formation_energy_meV": [105, 50, 0, -42, -68], "the_same_at_the_conduction_band_meV": [237, 116, 0, -112, -220], "mean_distance_from_As_to_its_3_nearest_O_Å": [1.681, 1.681, 1.681, 1.682, 1.682], "mean_distance_from_S_to_its_1_nearest_As_Å": [2.093, 2.097, 2.101, 2.105, 2.109]}, "charge_0": {"change_in_formation_energy_meV": [202, 101, 0, -99, -190], "mean_distance_from_S_to_its_1_nearest_Si_Å": [2.073, 2.077, 2.08, 2.084, 2.086], "mean_distance_from_As_to_its_3_nearest_O_Å": [1.758, 1.758, 1.758, 1.758, 1.758]}, "charge_-1": {"change_in_formation_energy_meV": [288, 138, 0, -127, -248], "mean_distance_from_As_to_its_3_nearest_O_Å": [1.896, 1.9, 1.904, 1.908, 1.913], "mean_distance_from_S_to_its_1_nearest_Si_Å": [2.071, 2.076, 2.08, 2.085, 2.088]}, "(+1/0)_above_the_valence_band_eV": [4.286, 4.24, 4.19, 4.133, 4.067], "(0/-1)_above_the_valence_band_eV": [4.364, 4.314, 4.278, 4.25, 4.219]}, "uniaxial_stress_along_[1 0 0]_unless_another_is_named": {"strain_%": [-1.0, 0.0, 1.0], "stress_GPa": [-0.8, 0.0, 0.8], "volume_change_per_unit_strain": 0.89, "band_gap_eV": [7.733, 7.702, 7.657], "rise_of_the_valence_top_beyond_its_mean_slope_meV": [0, 0, 13], "charge_+1": {"direction": ["[0 1 0]", null, "[1 0 0]"], "change_in_formation_energy_meV": [0, 0, -35], "the_same_at_the_conduction_band_meV": [31, 0, -80], "mean_distance_from_As_to_its_3_nearest_O_Å": [1.681, 1.681, 1.682], "mean_distance_from_S_to_its_1_nearest_As_Å": [2.098, 2.101, 2.103]}, "charge_0": {"direction": ["[1 0 0]", null, "[0 1 0]"], "change_in_formation_energy_meV": [43, 0, -59], "mean_distance_from_S_to_its_1_nearest_Si_Å": [2.079, 2.08, 2.083], "mean_distance_from_As_to_its_3_nearest_O_Å": [1.757, 1.758, 1.758]}, "charge_-1": {"direction": ["[1 1 0]", null, "[1 0 0]"], "change_in_formation_energy_meV": [25, 0, -114], "mean_distance_from_As_to_its_3_nearest_O_Å": [1.902, 1.904, 1.905], "mean_distance_from_S_to_its_1_nearest_Si_Å": [2.079, 2.08, 2.084]}, "(+1/0)_above_the_valence_band_eV": [4.232, 4.19, 4.166], "(0/-1)_above_the_valence_band_eV": [4.26, 4.278, 4.222]}}, "run_times": ["HSE06 relaxation and search for lower states of the perfect supercell, in the DFT code (144 atoms): 24 s on one H200.", "HSE06 relaxation and search for lower states, in the DFT code, 3 runs (144 atoms): 26 to 28 s each on one H100.", "HSE06 relaxations and searches for lower states under strain of the perfect supercell, in the DFT code, 2 runs (144 atoms): 36 to 37 s each on one H100.", "HSE06 relaxations and searches for lower states under strain of the perfect supercell, in the DFT code, 3 runs (144 atoms): 38 to 68 s each on one H200.", "HSE06 relaxations and searches for lower states under strain, in the DFT code, 3 runs (144 atoms): 142 to 157 s each on one H100.", "DD-r²SCAN relaxation and search for lower states of the perfect supercell, in the DFT code (144 atoms): 47 s on one H200.", "DD-r²SCAN relaxation and search for lower states, in the DFT code, 3 runs (144 atoms): 35 to 47 s each on one H100.", "r²SCAN relaxation and search for lower states of the perfect supercell, in the DFT code (144 atoms): 97 s on 8 vCPUs (AMD EPYC).", "r²SCAN relaxation and search for lower states, in the DFT code, 3 runs (144 atoms): 126 to 423 s each on 8 vCPUs (AMD EPYC 9755)."]}